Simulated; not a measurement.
{"material": "P-3m1 BaMg₂P₂(10-11) on R-3m Sr₃P₂O₈(01-15)", "family": "junctions of semiconductors and insulators", "design": {"substrate": "Sr3P2O8", "film": "BaMg2P2", "fit": 1}, "method": "One abrupt interface between two stoichiometric slabs in vacuum, at 0 K, with the film strained to the substrate. Indices are on the axes of each space group's standard setting. Each crystal was relaxed beforehand in r²SCAN+rVV10 in VASP. The learned potential PET-MAD ranked its faces and endings, and with D3 chose the arrangement, and but for magnetic metals and some other magnets set the film's thinning and inner displacements and each slab's far face, which DFT holds as they are. r²SCAN+rVV10 in our DFT code (PAW, 480 eV, dipole correction) relaxed up to 6 Å on each side of the interface, and the same atoms of each slab alone, for up to three pairs of endings. The values are those of the pair with the highest work of separation less the cost of its two cuts, which is the potential's less what the bare slabs gain in DFT. Band edges are those of the unstrained bulk crystals in HSE06, plus any spin–orbit shift from r²SCAN in VASP, lined up by the atoms' potentials in each slab's middle, and followed to the interface along any field there.", "check_against_measurements": {"summary": "The valence offsets were compared with published measurements on 103 pairs, whatever face was measured, and the conduction offsets on 40, many of them derived from measured gaps. They were 0.91 and 0.93 eV off (root mean square). Half of the valence offsets were within 0.38 eV, but 19 missed by over 1 eV, and the worst by 3.9 eV. Sorted afterwards, those with a face that is said to be made neutral by a partly filled plane, or with a warning of a field, did no better than predicting no change, and those with a gap of over 6 eV were about 1.2 eV off. The work and the dipole are unchecked. About a fifth of the library was added after this comparison: most of its magnets, ordered alloys and semimetals, every crystal of over 24 atoms, and those with Pr, Nd or a noble gas.", "properties": {"valence offset": {"bar": "missed, with a mean error in a change of 0.92 eV, against a bar of 0.35 and 1.76 for predicting no change", "least_change_taken_as_resolved": "0.95 eV"}, "conduction offset": {"bar": "missed, with a mean error in a change of 0.70 eV, against a bar of 0.35 and 1.42 for predicting no change", "least_change_taken_as_resolved": "0.95 eV"}}}, "known_limit": "Our DFT code often warns that a k-mesh, which is shifted off Γ, lacks the crystal's symmetry. For 107 bulk crystals with that warning, the HSE06 gaps were within 0.1 eV of VASP's. Its effect on the slabs is untested.", "warnings": ["Nothing tests how far the two crystals would react in time, or whether this interface could be grown. Other faces, endings or oxygen contents can give very different values."], "substrate": {"formula": "Sr3P2O8", "space_group": "R-3m", "lattice_lengths_A": [5.363, 5.363, 19.742], "face": "(01-15)", "cells_in_the_ending": 1, "outer_planes_before_relaxing": "O₃, O at 0.6 Å, Sr₃P₂ at 1.1 Å, O at 1.5 Å", "on_the_relaxed_bare_face": "each element's outermost atom lies at a depth of 0.0 Å for O, 1.0 Å for P and 1.1 Å for Sr", "hse06_gap_eV": 7.53, "r2scan_rvv10_gap_without_spin_orbit_coupling_eV": 6.48, "spin_orbit_coupling_included": true, "bare_ionisation_energy_eV": 7.91, "bare_electron_affinity_eV": 0.38}, "film": {"formula": "BaMg2P2", "space_group": "P-3m1", "lattice_lengths_A": [4.35, 4.35, 7.578], "face": "(10-11)", "cells_in_the_ending": 1, "outer_planes_before_relaxing": "Mg, BaP at 0.9 Å, P at 1.2 Å, Mg at 2.0 Å", "on_the_relaxed_bare_face": "each element's outermost atom lies at a depth of 0.0 Å for Mg, 0.4 Å for P and 0.5 Å for Ba", "note": "The lattice lengths are the unstrained crystal's, and the bare levels the strained film's.", "hse06_gap_eV": 1.76, "r2scan_rvv10_gap_without_spin_orbit_coupling_eV": 1.44, "spin_orbit_coupling_included": true, "bare_ionisation_energy_eV": 3.92, "bare_electron_affinity_eV": 2.17}, "fit": "3 cells of BaMg₂P₂(10-11) on 2 of Sr₃P₂O₈(01-15), with [01-1-1] along [12-3-1], in 109.0 Å² and 261 atoms; the film is strained by +0.4% and −1.7% in the plane and +0.4% along its normal", "values": {"valence_offset_eV": 3.95, "conduction_offset_eV": -1.83, "work_of_separation_J_per_m2": 0.72, "shortest_distance_across_A": 1.97, "interface_dipole_eV": -0.04, "alignment": "straddling (type I), with the lower conduction edge in BaMg₂P₂ and the higher valence edge in BaMg₂P₂"}, "standard_errors": {}, "definitions": {"valence_offset_eV": "The film's valence edge less the substrate's.", "conduction_offset_eV": "The film's conduction edge less the substrate's.", "work_of_separation_J_per_m2": "The energy to part the interface into two relaxed slabs, with the film still strained.", "shortest_distance_across_A": "The shortest distance between an atom of the substrate and one of the film.", "interface_dipole_eV": "How far joining raises the film's levels against the substrate's, from where a common vacuum level puts them."}, "search": ["the learned potential PET-MAD, with D3's dispersion, relaxed 32 placings, and has a work of separation of 0.81 J/m² for this one", "Sr₃P₂O₈ ends, before relaxing and in one cell of its face, in O₃, O at 0.6 Å, Sr₃P₂ at 1.1 Å, O at 1.5 Å", "BaMg₂P₂ ends, before relaxing and in one cell of its face, in Mg, BaP at 0.9 Å, P at 1.2 Å, Mg at 2.0 Å"], "other_endings": [], "bonding": "shortest distance across 1.97 Å (Mg–O, the film's atom first); contacts within 1.17 times their covalent radii and 0.7 Å of both atoms' shortest: Mg–O 1.8 per nm² at 1.97–2.05 Å, Ba–O 3.7 per nm² at 2.72–3.25 Å, P–Sr 1.8 per nm² at 3.48–3.52 Å, Mg–Sr 0.9 per nm² at 3.60 Å", "structure": {"cell_A": [[2.682, 10.16, 0.0], [-10.727, 0.0, 0.0], [0.0, 0.0, 56.0]], "symbols": "O O O O P Sr Sr Sr P O O O O O O O O P Sr Sr Sr P O O O O O O O O P Sr Sr Sr P O O O O O O O O P Sr Sr Sr P O O O O O O O O P Sr Sr Sr P O O O O O O O O P Sr Sr Sr P O O O O O O O O P Sr Sr Sr P O O O O O O O O P Sr Sr Sr P O O O O O O O O P Sr Sr Sr P O O O O O O O O P Sr Sr Sr P O O O O O O O O P Sr Sr Sr P O O O O O O O O P Sr Sr Sr P O O O O Mg P Ba P Mg Mg P Ba P Mg Mg P Ba P Mg Mg P Ba P Mg Mg P Ba P Mg Mg P Ba P Mg Mg P Ba P Mg Mg P Ba P Mg Mg P Ba P Mg Mg P Ba P Mg Mg P Ba P Mg Mg P Ba P Mg Mg P Ba P Mg Mg P Ba P Mg Mg P Ba P Mg Mg P Ba P Mg Mg P Ba P Mg Mg P Ba P Mg Mg P Ba P Mg Mg P Ba P Mg Mg P Ba P Mg", "substrate_atoms": 156, "positions_from_the_learned_potential_A": [[-4.71, 1.29, 7.6], [-4.07, 4.69, 7.78], [-1.29, 4.53, 7.96], [-2.53, 9.04, 8.31], [-5.33, 4.83, 8.64], [-5.27, 8.86, 8.91], [-2.86, 2.71, 8.64], [-2.63, 6.48, 8.84], [-5.15, 0.39, 8.73], [-5.37, 6.36, 9.07], [-1.18, 0.77, 9.33], [-4.07, 0.58, 9.86], [-5.16, 3.96, 9.91], [-2.58, 5.11, 10.8], [-6.72, 8.08, 10.89], [-3.9, 8.08, 10.81], [-2.61, 2.62, 11.26], [-2.65, 8.29, 11.7], [-5.33, 2.2, 11.6], [-5.33, 6.11, 11.74], [-8.05, 0.02, 11.97], [-2.62, 4.04, 11.89], [-2.7, 9.74, 12.24], [-3.89, 4.22, 12.75], [-1.37, 4.2, 12.79], [-2.68, 7.29, 12.86], [-5.36, 8.58, 13.74], [-1.42, 1.45, 13.84], [-3.94, 1.45, 13.84], [-5.36, 6.14, 14.37], [-2.68, 1.66, 14.71], [-2.68, 5.72, 14.72], [-2.68, 9.7, 14.81], [-5.36, 3.53, 14.9], [-5.36, 7.59, 14.91], [-2.68, 3.11, 15.25], [-6.62, 7.8, 15.78], [-4.11, 7.8, 15.78], [-2.68, 0.67, 15.87], [-5.36, 1.96, 16.75], [-4.11, 4.99, 16.84], [-6.62, 4.99, 16.84], [-2.68, 9.68, 17.38], [-5.36, 5.2, 17.71], [-5.36, 9.26, 17.73], [-2.68, 3.08, 17.82], [-2.68, 7.07, 17.91], [-5.36, 0.96, 17.92], [-5.36, 6.65, 18.25], [-1.26, 1.18, 18.79], [-4.11, 1.18, 18.79], [-5.36, 4.21, 18.88], [-2.73, 5.54, 19.82], [-6.74, 8.53, 19.87], [-3.91, 8.54, 19.89], [-2.74, 3.08, 20.39], [-2.65, 8.74, 20.76], [-5.34, 2.63, 20.65], [-5.29, 6.64, 20.85], [-2.66, 0.41, 20.89], [-2.67, 4.52, 20.96], [-5.31, 0.05, 21.26], [-3.9, 4.73, 21.88], [-1.36, 4.69, 21.75], [-2.66, 7.8, 21.97], [-5.26, 8.98, 22.77], [-1.37, 1.99, 22.69], [-3.89, 1.87, 23.02], [-5.34, 6.57, 23.61], [-2.54, 2.19, 23.69], [-2.69, 6.33, 24.01], [-2.79, 10.1, 23.71], [-5.25, 3.91, 23.82], [-5.31, 8.09, 24.02], [-2.55, 3.64, 24.22], [-6.63, 8.37, 24.77], [-4.04, 8.3, 24.84], [-2.23, 1.17, 24.79], [-10.07, 1.29, 7.6], [-9.43, 4.69, 7.78], [-6.66, 4.53, 7.96], [-7.89, 9.04, 8.31], [0.04, 4.83, 8.64], [0.09, 8.86, 8.91], [-8.22, 2.71, 8.64], [-7.99, 6.48, 8.84], [-10.52, 0.39, 8.73], [-0.01, 6.36, 9.07], [-6.55, 0.77, 9.33], [-9.43, 0.58, 9.86], [0.2, 3.96, 9.91], [-7.94, 5.11, 10.8], [-1.36, 8.08, 10.89], [1.46, 8.08, 10.81], [-7.97, 2.62, 11.26], [-8.02, 8.29, 11.7], [0.03, 2.2, 11.6], [0.04, 6.11, 11.74], [-2.68, 0.02, 11.97], [-7.98, 4.04, 11.89], [-8.07, 9.74, 12.24], [-9.25, 4.22, 12.75], [-6.73, 4.2, 12.79], [-8.04, 7.29, 12.86], [0.0, 8.58, 13.74], [-6.79, 1.45, 13.84], [-9.3, 1.45, 13.84], [0.0, 6.14, 14.37], [-8.04, 1.66, 14.71], [-8.04, 5.72, 14.72], [-8.04, 9.7, 14.81], [0.0, 3.53, 14.9], [0.0, 7.59, 14.91], [-8.04, 3.11, 15.25], [-1.26, 7.8, 15.78], [1.26, 7.8, 15.78], [-8.04, 0.67, 15.87], [0.0, 1.96, 16.75], [1.26, 4.99, 16.84], [-1.26, 4.99, 16.84], [-8.04, 9.68, 17.38], [-0.0, 5.2, 17.71], [0.0, 9.26, 17.73], [-8.04, 3.08, 17.82], [-8.04, 7.07, 17.91], [0.0, 0.96, 17.92], [0.0, 6.65, 18.25], [-6.62, 1.18, 18.79], [-9.47, 1.18, 18.79], [-0.0, 4.21, 18.88], [-8.09, 5.53, 19.84], [-1.39, 8.51, 19.9], [1.46, 8.52, 19.9], [-8.07, 3.08, 20.42], [-8.0, 8.73, 20.74], [-0.0, 2.64, 20.65], [0.03, 6.61, 20.86], [-8.04, 0.45, 20.91], [-8.03, 4.52, 20.98], [-10.68, 0.03, 21.28], [-9.25, 4.72, 21.92], [-6.73, 4.74, 21.81], [-7.97, 7.77, 21.94], [0.11, 8.83, 22.74], [-6.75, 2.02, 22.73], [-9.25, 1.84, 23.18], [-0.18, 6.41, 23.62], [-7.87, 2.15, 23.8], [-7.89, 6.21, 23.82], [2.48, 10.01, 23.75], [0.05, 3.88, 23.85], [0.02, 7.93, 23.99], [-7.89, 3.61, 24.36], [-1.21, 8.33, 24.82], [1.35, 7.96, 24.73], [-7.46, 1.19, 24.92], [-2.39, 1.25, 48.4], [-0.08, 0.31, 47.99], [0.56, 3.48, 47.88], [-1.57, 9.99, 47.53], [0.7, 9.01, 46.7], [-10.44, 0.57, 45.4], [-0.07, 3.02, 44.64], [-2.16, 9.55, 44.38], [1.13, 9.33, 44.17], [-1.92, 1.61, 43.43], [0.29, 3.28, 42.0], [-8.12, 2.34, 41.21], [0.52, 8.88, 41.02], [-1.57, 1.87, 40.83], [-9.98, 0.92, 40.04], [-7.77, 2.6, 38.62], [-0.09, 8.43, 37.82], [-2.18, 1.42, 37.63], [-9.63, 1.18, 37.45], [0.74, 3.62, 36.65], [0.26, 8.68, 35.23], [-2.78, 0.97, 34.43], [-10.23, 0.73, 34.24], [-9.64, 3.88, 34.06], [-1.96, 9.71, 33.26], [-2.43, 1.22, 31.84], [-0.1, 0.33, 31.16], [0.51, 3.45, 30.81], [-1.61, 9.96, 30.66], [0.73, 9.07, 29.95], [-10.44, 0.61, 28.58], [-0.1, 3.05, 27.48], [-2.28, 9.37, 27.28], [1.18, 9.35, 27.52], [-2.03, 1.49, 26.72], [-7.75, 8.03, 48.4], [-5.45, 7.08, 47.99], [-7.49, 0.1, 47.88], [1.11, 6.6, 47.53], [-7.35, 5.62, 46.7], [-5.08, 7.34, 45.4], [-5.43, 9.79, 44.64], [0.52, 6.17, 44.38], [-6.92, 5.94, 44.17], [-7.28, 8.39, 43.43], [-5.07, 10.06, 42.0], [-2.76, 9.11, 41.21], [-7.53, 5.49, 41.02], [-6.93, 8.64, 40.83], [-4.61, 7.7, 40.04], [-2.4, 9.37, 38.62], [-8.13, 5.04, 37.82], [-7.54, 8.19, 37.63], [-4.26, 7.96, 37.45], [-7.31, 0.24, 36.65], [-7.78, 5.3, 35.23], [-8.15, 7.74, 34.43], [-4.87, 7.51, 34.24], [-6.96, 0.5, 34.06], [0.72, 6.32, 33.26], [-7.79, 8.0, 31.84], [-5.49, 7.03, 31.11], [-7.55, 0.07, 30.92], [1.08, 6.6, 30.67], [-7.35, 5.63, 29.87], [-5.1, 7.42, 28.59], [-5.47, 9.78, 27.95], [0.47, 6.31, 27.41], [-7.04, 5.91, 27.26], [-7.22, 8.42, 26.72], [-5.07, 4.64, 48.4], [-2.76, 3.69, 47.99], [-2.12, 6.87, 47.88], [-6.94, 3.21, 47.53], [-4.66, 2.24, 46.7], [-2.39, 3.95, 45.4], [-2.75, 6.4, 44.64], [-7.52, 2.78, 44.38], [-4.24, 2.55, 44.17], [-4.6, 5.0, 43.43], [-2.39, 6.67, 42.0], [-0.08, 5.73, 41.21], [-4.85, 2.11, 41.02], [-4.25, 5.26, 40.83], [-1.93, 4.31, 40.04], [0.28, 5.98, 38.62], [-5.45, 1.65, 37.82], [-4.86, 4.81, 37.63], [-1.58, 4.57, 37.45], [-1.95, 7.01, 36.65], [-5.1, 1.91, 35.23], [-5.47, 4.35, 34.43], [-2.19, 4.12, 34.24], [-1.6, 7.27, 34.06], [-7.32, 2.94, 33.26], [-5.11, 4.61, 31.84], [-2.79, 3.65, 31.04], [-2.2, 6.81, 30.84], [-6.96, 3.21, 30.66], [-4.68, 2.22, 29.83], [-2.32, 3.89, 28.46], [-2.83, 6.29, 27.69], [-7.67, 2.62, 27.19], [-4.37, 2.44, 27.23], [-4.82, 4.85, 27.34]], "relaxed_positions_A": [[-4.71, 1.29, 7.6], [-4.07, 4.69, 7.78], [-1.29, 4.53, 7.96], [-2.53, 9.04, 8.31], [-5.33, 4.83, 8.64], [-5.27, 8.86, 8.91], [-2.86, 2.71, 8.64], [-2.63, 6.48, 8.84], [-5.15, 0.39, 8.73], [-5.37, 6.36, 9.07], [-1.18, 0.77, 9.33], [-4.07, 0.58, 9.86], [-5.16, 3.96, 9.91], [-2.58, 5.11, 10.8], [-6.72, 8.08, 10.89], [-3.9, 8.08, 10.81], [-2.61, 2.62, 11.26], [-2.65, 8.29, 11.7], [-5.33, 2.2, 11.6], [-5.33, 6.11, 11.74], [-8.05, 0.02, 11.97], [-2.62, 4.04, 11.89], [-2.7, 9.74, 12.24], [-3.89, 4.22, 12.75], [-1.37, 4.2, 12.79], [-2.68, 7.29, 12.86], [-5.36, 8.58, 13.74], [-1.42, 1.45, 13.84], [-3.94, 1.45, 13.84], [-5.36, 6.14, 14.37], [-2.68, 1.66, 14.71], [-2.68, 5.72, 14.72], [-2.68, 9.7, 14.81], [-5.36, 3.53, 14.9], [-5.36, 7.59, 14.91], [-2.68, 3.11, 15.25], [-6.62, 7.8, 15.78], [-4.11, 7.8, 15.78], [-2.68, 0.67, 15.87], [-5.36, 1.96, 16.75], [-4.11, 4.99, 16.84], [-6.62, 4.99, 16.84], [-2.68, 9.68, 17.38], [-5.36, 5.2, 17.71], [-5.36, 9.26, 17.73], [-2.68, 3.08, 17.82], [-2.68, 7.07, 17.91], [-5.36, 0.96, 17.92], [-5.36, 6.65, 18.25], [-1.26, 1.18, 18.79], [-4.11, 1.18, 18.79], [-5.36, 4.21, 18.88], [-2.73, 5.52, 19.78], [-6.75, 8.53, 19.84], [-3.91, 8.54, 19.86], [-2.73, 3.07, 20.36], [-2.65, 8.73, 20.74], [-5.34, 2.65, 20.67], [-5.28, 6.66, 20.89], [-2.66, 0.41, 20.91], [-2.67, 4.51, 20.93], [-5.31, 0.04, 21.25], [-3.91, 4.71, 21.85], [-1.36, 4.69, 21.72], [-2.67, 7.76, 21.93], [-5.27, 8.96, 22.72], [-1.37, 1.99, 22.68], [-3.89, 1.89, 22.97], [-5.33, 6.57, 23.59], [-2.54, 2.2, 23.67], [-2.69, 6.35, 24.09], [-2.78, 10.11, 23.71], [-5.24, 3.91, 23.85], [-5.31, 8.1, 24.0], [-2.56, 3.64, 24.2], [-6.64, 8.37, 24.74], [-4.05, 8.32, 24.81], [-2.26, 1.16, 24.76], [-10.07, 1.29, 7.6], [-9.43, 4.69, 7.78], [-6.66, 4.53, 7.96], [-7.89, 9.04, 8.31], [0.04, 4.83, 8.64], [0.09, 8.86, 8.91], [-8.22, 2.71, 8.64], [-7.99, 6.48, 8.84], [-10.52, 0.39, 8.73], [-0.01, 6.36, 9.07], [-6.55, 0.77, 9.33], [-9.43, 0.58, 9.86], [0.2, 3.96, 9.91], [-7.94, 5.11, 10.8], [-1.36, 8.08, 10.89], [1.46, 8.08, 10.81], [-7.97, 2.62, 11.26], [-8.02, 8.29, 11.7], [0.03, 2.2, 11.6], [0.04, 6.11, 11.74], [-2.68, 0.02, 11.97], [-7.98, 4.04, 11.89], [-8.07, 9.74, 12.24], [-9.25, 4.22, 12.75], [-6.73, 4.2, 12.79], [-8.04, 7.29, 12.86], [0.0, 8.58, 13.74], [-6.79, 1.45, 13.84], [-9.3, 1.45, 13.84], [0.0, 6.14, 14.37], [-8.04, 1.66, 14.71], [-8.04, 5.72, 14.72], [-8.04, 9.7, 14.81], [0.0, 3.53, 14.9], [0.0, 7.59, 14.91], [-8.04, 3.11, 15.25], [-1.26, 7.8, 15.78], [1.26, 7.8, 15.78], [-8.04, 0.67, 15.87], [0.0, 1.96, 16.75], [1.26, 4.99, 16.84], [-1.26, 4.99, 16.84], [-8.04, 9.68, 17.38], [0.0, 5.2, 17.71], [0.0, 9.26, 17.73], [-8.04, 3.08, 17.82], [-8.04, 7.07, 17.91], [0.0, 0.96, 17.92], [0.0, 6.65, 18.25], [-6.62, 1.18, 18.79], [-9.47, 1.18, 18.79], [0.0, 4.21, 18.88], [-8.09, 5.51, 19.78], [-1.39, 8.51, 19.86], [1.46, 8.52, 19.86], [-8.07, 3.08, 20.4], [-8.0, 8.72, 20.73], [0.01, 2.66, 20.68], [0.02, 6.63, 20.89], [-8.04, 0.46, 20.93], [-8.03, 4.53, 20.95], [-10.69, 0.02, 21.28], [-9.26, 4.72, 21.88], [-6.74, 4.75, 21.77], [-7.97, 7.73, 21.89], [0.09, 8.82, 22.69], [-6.74, 2.04, 22.7], [-9.24, 1.85, 23.11], [-0.19, 6.42, 23.6], [-7.87, 2.17, 23.76], [-7.88, 6.21, 23.83], [2.49, 10.04, 23.79], [0.06, 3.88, 23.89], [0.01, 7.94, 23.96], [-7.9, 3.63, 24.32], [-1.21, 8.35, 24.79], [1.36, 7.98, 24.68], [-7.49, 1.2, 24.87], [-2.4, 1.25, 48.37], [-0.1, 0.3, 47.96], [0.55, 3.48, 47.86], [-1.59, 9.98, 47.51], [0.69, 9.0, 46.68], [-10.45, 0.56, 45.37], [-0.08, 3.01, 44.61], [-2.17, 9.55, 44.36], [1.11, 9.32, 44.14], [-1.93, 1.61, 43.4], [0.28, 3.28, 41.98], [-8.13, 2.33, 41.18], [0.5, 8.87, 40.99], [-1.58, 1.87, 40.81], [-9.99, 0.92, 40.01], [-7.78, 2.59, 38.59], [-0.1, 8.42, 37.79], [-2.19, 1.41, 37.6], [-9.64, 1.18, 37.42], [0.72, 3.62, 36.62], [0.25, 8.68, 35.2], [-2.8, 0.96, 34.41], [-10.25, 0.73, 34.22], [-9.65, 3.88, 34.03], [-1.97, 9.71, 33.24], [-2.44, 1.22, 31.82], [-0.1, 0.33, 31.12], [0.51, 3.45, 30.8], [-1.62, 9.96, 30.61], [0.73, 9.08, 29.91], [-10.43, 0.6, 28.54], [-0.11, 3.06, 27.36], [-2.25, 9.4, 27.3], [1.18, 9.35, 27.45], [-2.05, 1.49, 26.68], [-7.76, 8.02, 48.37], [-5.46, 7.08, 47.96], [-7.5, 0.09, 47.86], [1.1, 6.6, 47.51], [-7.36, 5.62, 46.68], [-5.09, 7.33, 45.37], [-5.44, 9.78, 44.61], [0.51, 6.16, 44.36], [-6.93, 5.93, 44.14], [-7.3, 8.38, 43.4], [-5.09, 10.05, 41.98], [-2.77, 9.11, 41.18], [-7.54, 5.49, 40.99], [-6.95, 8.64, 40.81], [-4.63, 7.69, 40.01], [-2.42, 9.37, 38.59], [-8.15, 5.03, 37.79], [-7.55, 8.19, 37.6], [-4.28, 7.95, 37.42], [-7.32, 0.23, 36.62], [-7.79, 5.29, 35.2], [-8.16, 7.73, 34.41], [-4.88, 7.5, 34.22], [-6.97, 0.49, 34.03], [0.71, 6.32, 33.24], [-7.81, 7.99, 31.82], [-5.5, 7.03, 31.06], [-7.55, 0.07, 30.89], [1.06, 6.59, 30.62], [-7.36, 5.63, 29.83], [-5.11, 7.43, 28.55], [-5.46, 9.8, 27.88], [0.49, 6.33, 27.42], [-7.05, 5.91, 27.19], [-7.21, 8.43, 26.7], [-5.08, 4.63, 48.37], [-2.78, 3.69, 47.96], [-2.13, 6.87, 47.86], [-6.95, 3.21, 47.51], [-4.68, 2.23, 46.68], [-2.41, 3.95, 45.37], [-2.76, 6.4, 44.61], [-7.54, 2.77, 44.36], [-4.25, 2.55, 44.14], [-4.61, 4.99, 43.4], [-2.4, 6.67, 41.98], [-0.09, 5.72, 41.18], [-4.86, 2.1, 40.99], [-4.26, 5.25, 40.81], [-1.95, 4.31, 40.01], [0.26, 5.98, 38.59], [-5.47, 1.65, 37.79], [-4.87, 4.8, 37.6], [-1.6, 4.57, 37.42], [-1.96, 7.01, 36.62], [-5.11, 1.91, 35.2], [-5.48, 4.35, 34.41], [-2.2, 4.11, 34.22], [-1.61, 7.27, 34.03], [-7.33, 2.93, 33.24], [-5.12, 4.61, 31.82], [-2.8, 3.64, 30.97], [-2.21, 6.81, 30.83], [-6.98, 3.21, 30.6], [-4.7, 2.23, 29.8], [-2.32, 3.9, 28.4], [-2.84, 6.3, 27.6], [-7.67, 2.64, 27.18], [-4.39, 2.45, 27.16], [-4.82, 4.86, 27.3]], "largest_force_eV_per_A": 0.054}, "run_times": ["structure search with the learned potential PET-MAD and D3 (261 atoms): 733 s on 16 vCPUs (Intel Xeon).", "r²SCAN+rVV10 potentials and edges of a bulk crystal in our DFT code, 2 runs (5 to 13 atoms): 4 to 6 s each on 16 vCPUs (AMD EPYC).", "HSE06 band edges of a bulk crystal in our DFT code, 2 runs (5 to 13 atoms): 8 to 11 s each on 16 vCPUs (AMD EPYC).", "r²SCAN+rVV10 relaxation of a slab in our DFT code, 3 runs (105 to 261 atoms): 54 to 1,388 s each on 16 vCPUs (AMD EPYC).", "r²SCAN+rVV10 single point of a slab in our DFT code, 3 runs (105 to 261 atoms): 36 to 295 s each on 16 vCPUs (AMD EPYC)."]}